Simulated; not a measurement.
{"series": "Reactions of TaH3Cp2 in the gas: abstraction at Ta–H", "what_changes": "the other molecule", "about": "These values are gathered from the members' own records, and the series may have further members that aren't given here. A pair of members is compared in the methods that have both. The methods disagree on it if two put it in opposite orders, each by more than any stated margin, and it's otherwise too close to tell if one is within that margin. Signs are counted likewise. A percentage is null where the mean size is within the margin. Agreement between methods doesn't show that they're right.", "quantities": [{"quantity": "the reaction's enthalpy at 298 K, in kJ/mol", "methods_and_checks": ["Single points in def2-TZVPD in PySCF, on ωB97X-D3(BJ) structures (or in a few cases ωB97X-V's) that the learned potential OrbMol-v2 proposed, with harmonic thermal terms. Each is one reaction of free molecules in the gas, which was listed by rule, and the pair may react faster in another way. Against measurements on small molecules, ωB97M-V missed three of our five marks. Its reaction enthalpies are off by 7 kJ/mol on average (8%) in 27 cases with no transition metal, which passed, and by 20 (24%) in 14 with one, which missed. Its 16 rates of abstraction are off threefold on average, which passed. Its 12 other rates are off twentyfold, and their changes between like cases by 106%, which missed. The worst are its only two of transition metals: Ti(NMe2)4 with NH3 is ten million times too slow, for no known reason, and Fe(CO)4 with H2, which changes spin, 20,000 times too fast. Its 20 activation energies are off by 7 kJ/mol (42%), which missed. In that order CCSD(T), which lacks that Ti case, is off by 6%, 16%, elevenfold, eightfold and 21%. Four more cases have no calculated rate. Nearly all the rates are of silanes and germanes, and none is of Mo, W, Ru, Rh or Ir, nor of an exchange between centres, a silylation, an addition to an oxo or a transfer of O."], "members": [{"member": "TaH3Cp2 + Br → TaH2Cp2 + HBr (Cp is cyclopentadienyl, C5H5)", "note": "Its own record has doubts.", "ωB97M-V": -99.1, "PW6B95-D3(BJ)": -98.5, "PBE0-D3(BJ)": -102.2, "r²SCAN-D4": -104.9}, {"member": "TaH3Cp2 + CF3 → TaH2Cp2 + CHF3 (Cp is cyclopentadienyl, C5H5)", "note": "Its own record has doubts.", "ωB97M-V": -186.1, "PW6B95-D3(BJ)": -172.5, "PBE0-D3(BJ)": -169.8, "r²SCAN-D4": -160.4}, {"member": "TaH3Cp2 + CH3 → TaH2Cp2 + CH4 (Cp is cyclopentadienyl, C5H5)", "note": "Its own record has doubts.", "ωB97M-V": -179.7, "PW6B95-D3(BJ)": -176.1, "PBE0-D3(BJ)": -171.0, "r²SCAN-D4": -159.8}, {"member": "TaH3Cp2 + Cl → TaH2Cp2 + HCl (Cp is cyclopentadienyl, C5H5)", "note": "Its own record has doubts.", "ωB97M-V": -172.2, "PW6B95-D3(BJ)": -165.6, "PBE0-D3(BJ)": -167.5, "r²SCAN-D4": -168.0}, {"member": "TaH3Cp2 + F → TaH2Cp2 + HF (Cp is cyclopentadienyl, C5H5)", "note": "Its own record has doubts.", "ωB97M-V": -301.5, "PW6B95-D3(BJ)": -295.3, "PBE0-D3(BJ)": -293.6, "r²SCAN-D4": -295.2}, {"member": "TaH3Cp2 + H → TaH2Cp2 + H2 (Cp is cyclopentadienyl, C5H5)", "note": "Its own record has doubts.", "ωB97M-V": -172.1, "PW6B95-D3(BJ)": -167.9, "PBE0-D3(BJ)": -159.9, "r²SCAN-D4": -168.6}, {"member": "TaH3Cp2 + NH2 → TaH2Cp2 + NH3 (Cp is cyclopentadienyl, C5H5)", "note": "Its own record has doubts.", "ωB97M-V": -188.1, "PW6B95-D3(BJ)": -181.1, "PBE0-D3(BJ)": -179.5, "r²SCAN-D4": -170.0}, {"member": "TaH3Cp2 + O → TaH2Cp2 + OH (Cp is cyclopentadienyl, C5H5) (O as a triplet)", "note": "Its own record has doubts.", "ωB97M-V": -170.7, "PW6B95-D3(BJ)": -162.9, "PBE0-D3(BJ)": -167.4, "r²SCAN-D4": -174.8}, {"member": "TaH3Cp2 + OH → TaH2Cp2 + H2O (Cp is cyclopentadienyl, C5H5)", "note": "Its own record has doubts.", "ωB97M-V": -230.6, "PW6B95-D3(BJ)": -223.3, "PBE0-D3(BJ)": -222.7, "r²SCAN-D4": -218.2}], "agreement": {"margin": 4.0, "all methods": {"on_each_member's_sign": {"agree": 9, "disagree": 0}, "on_each_pair's_order": {"agree": 22, "disagree": 8, "too_close_to_tell": 6}}, "PW6B95-D3(BJ) against ωB97M-V": {"on_each_member's_sign": {"agree": 9, "disagree": 0}, "on_each_pair's_order": {"agree": 31, "disagree": 0, "too_close_to_tell": 5}, "mean_difference": 6.32, "mean_absolute_difference_as_percent_of_the_mean_size": 3.3, "mean_absolute_difference_in_changes_between_members_as_percent_of_their_mean_size": 6.9}, "PBE0-D3(BJ) against ωB97M-V": {"on_each_member's_sign": {"agree": 9, "disagree": 0}, "on_each_pair's_order": {"agree": 27, "disagree": 0, "too_close_to_tell": 9}, "mean_difference": 7.39, "mean_absolute_difference_as_percent_of_the_mean_size": 4.3, "mean_absolute_difference_in_changes_between_members_as_percent_of_their_mean_size": 10.9}, "r²SCAN-D4 against ωB97M-V": {"on_each_member's_sign": {"agree": 9, "disagree": 0}, "on_each_pair's_order": {"agree": 22, "disagree": 7, "too_close_to_tell": 7}, "mean_difference": 8.91, "mean_absolute_difference_as_percent_of_the_mean_size": 5.9, "mean_absolute_difference_in_changes_between_members_as_percent_of_their_mean_size": 22.7}}}, {"quantity": "the enthalpy of the fastest path's highest saddle over the free reactants at 298 K, in kJ/mol", "methods_and_checks": ["Single points in def2-TZVPD in PySCF, on ωB97X-D3(BJ) structures (or in a few cases ωB97X-V's) that the learned potential OrbMol-v2 proposed, with harmonic thermal terms. Each is one reaction of free molecules in the gas, which was listed by rule, and the pair may react faster in another way. Against measurements on small molecules, ωB97M-V missed three of our five marks. Its reaction enthalpies are off by 7 kJ/mol on average (8%) in 27 cases with no transition metal, which passed, and by 20 (24%) in 14 with one, which missed. Its 16 rates of abstraction are off threefold on average, which passed. Its 12 other rates are off twentyfold, and their changes between like cases by 106%, which missed. The worst are its only two of transition metals: Ti(NMe2)4 with NH3 is ten million times too slow, for no known reason, and Fe(CO)4 with H2, which changes spin, 20,000 times too fast. Its 20 activation energies are off by 7 kJ/mol (42%), which missed. In that order CCSD(T), which lacks that Ti case, is off by 6%, 16%, elevenfold, eightfold and 21%. Four more cases have no calculated rate. Nearly all the rates are of silanes and germanes, and none is of Mo, W, Ru, Rh or Ir, nor of an exchange between centres, a silylation, an addition to an oxo or a transfer of O."], "members": [{"member": "TaH3Cp2 + CH3 → TaH2Cp2 + CH4 (Cp is cyclopentadienyl, C5H5)", "note": "Its own record has doubts.", "ωB97M-V": 6.5, "PW6B95-D3(BJ)": 0.9, "PBE0-D3(BJ)": -1.2, "r²SCAN-D4": 0.5}, {"member": "TaH3Cp2 + H → TaH2Cp2 + H2 (Cp is cyclopentadienyl, C5H5)", "note": "Its own record has doubts.", "ωB97M-V": -1.0, "PW6B95-D3(BJ)": -5.9, "PBE0-D3(BJ)": -6.5, "r²SCAN-D4": -14.5}, {"member": "TaH3Cp2 + NH2 → TaH2Cp2 + NH3 (Cp is cyclopentadienyl, C5H5)", "note": "Its own record has doubts.", "ωB97M-V": -10.3, "PW6B95-D3(BJ)": -14.8, "PBE0-D3(BJ)": -16.7, "r²SCAN-D4": -17.5}], "agreement": {"margin": 4.0, "all methods": {"on_each_member's_sign": {"agree": 1, "disagree": 0, "too_close_to_tell": 2}, "on_each_pair's_order": {"agree": 2, "disagree": 0, "too_close_to_tell": 1}}, "PW6B95-D3(BJ) against ωB97M-V": {"on_each_member's_sign": {"agree": 1, "disagree": 0, "too_close_to_tell": 2}, "on_each_pair's_order": {"agree": 3, "disagree": 0}, "mean_difference": -5.0, "mean_absolute_difference_as_percent_of_the_mean_size": 84.3, "mean_absolute_difference_in_changes_between_members_as_percent_of_their_mean_size": 6.5}, "PBE0-D3(BJ) against ωB97M-V": {"on_each_member's_sign": {"agree": 1, "disagree": 0, "too_close_to_tell": 2}, "on_each_pair's_order": {"agree": 3, "disagree": 0}, "mean_difference": -6.53, "mean_absolute_difference_as_percent_of_the_mean_size": 110.1, "mean_absolute_difference_in_changes_between_members_as_percent_of_their_mean_size": 13.1}, "r²SCAN-D4 against ωB97M-V": {"on_each_member's_sign": {"agree": 1, "disagree": 0, "too_close_to_tell": 2}, "on_each_pair's_order": {"agree": 2, "disagree": 0, "too_close_to_tell": 1}, "mean_difference": -8.9, "mean_absolute_difference_as_percent_of_the_mean_size": 150.0, "mean_absolute_difference_in_changes_between_members_as_percent_of_their_mean_size": 44.6}}}]}